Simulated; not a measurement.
{"property": "segregation of a dopant, solute or vacancy to a planar fault", "host": "ZnSe", "host_structure": "zinc-blende", "fault": "coherent twin boundary on (1 1 1)", "guest": "S on a site of Se, neutral", "series": ["Guests on sites of Se at the coherent twin boundary on (1 1 1) in zinc-blende ZnSe"], "definition": "A segregation energy is that of the cell with the guest at a site, less that with it at the reference, 7.8 Å from the fault's middle. A negative one means that the fault binds the guest. The twin is a rotated one, which keeps the crystal's polarity. The record is for this charge alone, which needn't be the stable one.", "method": "r²SCAN, with plane waves and PAW, in a fixed periodic cell of 240 sites, in which the faults lie 16 Å apart and the guest 13.9 Å from its images. The learned potential PET-MAD, which knows no charge, relaxed 20 starts, with the guest or its neighbours pushed off each site. r²SCAN relaxed every atom, from each ideal site, shaken and without symmetry. The plane waves faded out smoothly about a cutoff of 450 eV, with Gaussian smearing of 0.01 eV, and energies are taken to zero width. The k-mesh was 2×2×1, shifted off Γ. The DFT code's search for lower electronic states ran on each final structure, and included magnetic ones. HSE06 and PBEsol repeated the main sites as single points on r²SCAN's structures, at 300 and 300 eV. The structures were scaled by 0.994 for PBEsol, which brings the pure host to that functional's own volume. There is no spin–orbit coupling, and no vibration or temperature. Neighbours are listed out to 2.99 Å, or to 1.22 times the nearest one's distance if that is more.", "known_errors": "No segregation energy has been checked against a measurement. Wider or longer cells moved ten guests' energies by 0.003 eV (3%) on average, and at most by 0.019. A search with about three times the starts, and harder shakes, changed one of 32 cases drawn at random by over 0.01 eV: an interstitial H, by 0.08. None of those guests had a lone pair.", "segregation_energy_on_the_site_nearest_the_fault's_middle_eV": {"r2SCAN": 0.002, "HSE06": 0.0, "PBEsol": 0.001}, "agreement": "Every method is within 0.01 of zero.", "lowest_site_near_the_fault": {"height_ang": 4.5, "segregation_energy_eV": {"r2SCAN": 0.0, "HSE06": 0.0, "PBEsol": 0.0}}, "sites": [{"height_ang": 1.23, "segregation_energy_eV": {"r2SCAN": 0.002, "HSE06": 0.0, "PBEsol": 0.001}, "r2SCAN": {"without_the_guest": {"stacking": "hexagonal", "neighbours_ang": "3 Zn at 2.454, 1 Zn at 2.459", "bader_charge_e": -0.84}, "neighbours_ang": "4 Zn at 2.364", "move_off_the_site_ang": 0.0, "bader_charge_e": -0.97, "gap_on_a_mesh_that_misses_the_band_edges_eV": 2.54}}, {"height_ang": -2.05, "segregation_energy_eV": {"r2SCAN": 0.001, "HSE06": 0.001, "PBEsol": 0.002}, "r2SCAN": {"without_the_guest": {"stacking": "cubic", "neighbours_ang": "4 Zn at 2.455", "bader_charge_e": -0.84}, "neighbours_ang": "4 Zn at 2.363", "move_off_the_site_ang": 0.0, "bader_charge_e": -0.96, "gap_on_a_mesh_that_misses_the_band_edges_eV": 2.54}}, {"height_ang": 4.5, "segregation_energy_eV": {"r2SCAN": 0.0, "HSE06": 0.0, "PBEsol": 0.0}, "r2SCAN": {"without_the_guest": {"stacking": "cubic", "neighbours_ang": "4 Zn at 2.454", "bader_charge_e": -0.84}, "neighbours_ang": "4 Zn at 2.362", "move_off_the_site_ang": 0.0, "bader_charge_e": -0.96, "gap_on_a_mesh_that_misses_the_band_edges_eV": 2.54}}, {"height_ang": -5.32, "segregation_energy_eV": {"r2SCAN": 0.0}, "r2SCAN": {"without_the_guest": {"stacking": "cubic", "neighbours_ang": "4 Zn at 2.454", "bader_charge_e": -0.84}, "neighbours_ang": "4 Zn at 2.362", "move_off_the_site_ang": 0.0, "bader_charge_e": -0.96, "gap_on_a_mesh_that_misses_the_band_edges_eV": 2.54}}, {"height_ang": 7.77, "role": "the reference", "stands_at_eV": 0.0, "r2SCAN": {"without_the_guest": {"stacking": "cubic", "neighbours_ang": "4 Zn at 2.454", "bader_charge_e": -0.84}, "neighbours_ang": "4 Zn at 2.362", "move_off_the_site_ang": 0.0, "bader_charge_e": -0.96, "gap_on_a_mesh_that_misses_the_band_edges_eV": 2.54}}], "change_in_the_fault's_energy_for_each_percent_of_those_sites_mJ_per_m2": {"about": "It's an estimate for dilute guests spread at random, with no segregation. One part sums the energies on the 3 atomic planes of Se nearest the fault, and is uncertain by about 0.2, from the reference alone. The other is from the fault's own stress, as each per cent changes the lattice by −0.049%, taken as alike along all axes.", "r2SCAN": 0.0, "its_parts": {"from_the_sites": 0.0, "from_the_lattice": -0.1}}, "relaxation_volume_at_the_reference_from_the_cell's_pressure_r2SCAN_ang3": -6.8, "clean_fault_r2SCAN": {"energy_mJ_per_m2": 9.2, "expansion_along_the_normal_ang": 0.012, "volume_for_each_site_ang3": 22.76}, "perfect_crystal_r2SCAN": {"space_group": "F-43m (216)", "unstrained_cell_to_which_the_indices_refer": {"a_ang": 5.667, "b_ang": 5.667, "c_ang": 5.667, "alpha": 90.0, "beta": 90.0, "gamma": 90.0}, "bulk_modulus_at_fixed_shape_and_sites_GPa": 65, "unstrained_gap_eV": 1.88}, "structures_r2SCAN": {"about": "The atoms are those nearest the guest, in Å from it, with z along the fault's normal.", "cell_ang": [[12.021, -6.94, 0.0], [0.0, 13.88, 0.0], [0.0, 0.0, 32.739]], "at_a_height_of_1.23_ang": ["S 0.000 0.000 0.000", "Zn 1.929 1.114 0.786", "Zn 0.000 -2.228 0.786", "Zn -1.930 1.114 0.786", "Zn 0.000 0.000 -2.366", "Se 1.991 1.150 3.246", "Se 0.000 -2.299 3.246", "Se -1.991 1.150 3.246", "Se 1.990 3.449 0.001", "Se 3.982 -0.001 0.001", "Se -1.992 -3.448 0.001", "Se 1.992 -3.448 0.001", "Se -3.982 -0.001 0.001", "Se -1.990 3.449 0.001", "Se 1.990 1.149 -3.258", "Se 0.000 -2.297 -3.258", "Se -1.990 1.149 -3.258"], "at_the_reference": ["S 0.000 0.000 0.000", "Zn 0.000 0.000 -2.361", "Zn 1.929 1.114 0.785", "Zn 0.000 -2.228 0.785", "Zn -1.929 1.114 0.785", "Se 1.991 1.149 3.246", "Se -1.989 -1.148 -3.248", "Se 1.989 -1.148 -3.248", "Se 0.000 -2.299 3.246", "Se 0.000 2.296 -3.248", "Se -1.991 1.149 3.246", "Se 1.992 3.448 0.001", "Se 3.982 0.001 0.001", "Se -1.990 -3.449 0.001", "Se 1.991 -3.449 0.001", "Se -3.982 0.001 0.001", "Se -1.992 3.448 0.001"]}, "run_times": ["r²SCAN relaxation of the perfect crystal, in the DFT code (2 atoms): 9 s on 8 vCPUs (AMD EPYC).", "r²SCAN relaxation of a fault, with single points of it and of the perfect crystal, in the DFT code (20 atoms): 309 s on 16 vCPUs (Intel Xeon).", "a search of a guest's sites and forms on the learned potential PET-MAD (240 atoms): 68 s on 16 vCPUs (Intel Xeon).", "r²SCAN runs of the wide cell without a guest, in the DFT code, 2 runs (240 atoms): 53 to 770 s each on 16 vCPUs (AMD EPYC, Intel Xeon).", "r²SCAN relaxation and single point of a guest at one site, in the DFT code, 5 runs (240 atoms): 1,212 to 2,831 s each on 16 vCPUs (AMD EPYC, Intel Xeon).", "HSE06 single points on r²SCAN's structures, in the DFT code (240 atoms): 132 s on one H100.", "PBEsol search for the perfect crystal's volume, in the DFT code (2 atoms): 4 s on 8 vCPUs (AMD EPYC).", "PBEsol single points on r²SCAN's structures, in the DFT code, 4 runs (240 atoms): 326 to 523 s each on 16 vCPUs (AMD EPYC, AMD EPYC 9755, Intel Xeon)."]}